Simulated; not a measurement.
{"material": "P-3m1 HfS₂(0001) on P-3m1 GeSb₄Te₇(0001)", "family": "junctions of semiconductors and insulators", "design": {"substrate": "GeSb4Te7", "film": "HfS2", "fit": 1}, "method": "Our DFT code. r²SCAN+rVV10 with PAW at 480 eV and a dipole correction, on two stoichiometric slabs that meet at one interface, in vacuum. A metal's slab is about 12 Å thick, and another's about 18 to 22 Å, or less in the densest crystals. The learned potential PET-MAD, with D3, thins the strained film, relaxes each slab's far face, and searches the placings of a few stored endings. It moves a magnetic metal, and some other magnets, only as a whole, and those thin as a usual metal does. For up to three pairs of endings, DFT then relaxes up to 6 Å on each side of the interface, with the rest of the film rigid, and the same atoms of each slab alone. The values are those of the pair with the highest work of separation less the cost of its two cuts, which is the potential's less what the bare slabs gain in DFT. Band edges are the unstrained bulk crystals' in HSE06, plus spin–orbit shifts from r²SCAN in VASP where an element is as heavy as Cu (in a magnet, only with Se, Br, Te or I). They are lined up by the atoms' potentials in each slab's middle, and followed to the interface along any field there. Where a metal's carriers enter r²SCAN's own bands, they are read just behind the relaxed atoms. The crystals were relaxed once beforehand in VASP's r²SCAN+rVV10, and PET-MAD ranked their faces.", "check_against_measurements": {"summary": "The valence offsets were compared with published measurements on 103 pairs, whatever face was measured, and the conduction offsets on 40, many of them derived from measured gaps. They were 0.91 and 0.93 eV off (root mean square). Half of the valence offsets were within 0.38 eV, but 19 missed by over 1 eV, and the worst by 3.9 eV. Sorted afterwards, those with a face that is said to be made neutral by a partly filled plane, or with a warning of a field, did no better than predicting no change, and those with a gap of over 6 eV were about 1.2 eV off. The work and the dipole are unchecked. About a fifth of the library was added after this comparison: most of its magnets, ordered alloys and semimetals, every crystal of over 24 atoms, and those with Pr, Nd or a noble gas.", "properties": {"valence offset": {"bar": "missed, with a mean error in a change of 0.92 eV, against a bar of 0.35 and 1.76 for predicting no change", "least_change_taken_as_resolved": "0.95 eV"}, "conduction offset": {"bar": "missed, with a mean error in a change of 0.70 eV, against a bar of 0.35 and 1.42 for predicting no change", "least_change_taken_as_resolved": "0.95 eV"}}}, "no_result": "The band edges of bulk GeSb₄Te₇ couldn't be calculated, so no DFT was run on the interface. The electrons did not reach self-consistency.", "run_times": ["structure search with the learned potential PET-MAD and D3 (84 atoms): 75 s on 16 vCPUs (Intel Xeon).", "r²SCAN+rVV10 potentials and edges of a bulk crystal in our DFT code, 2 runs (3 to 12 atoms): 5 to 17 s each on 16 vCPUs (AMD EPYC).", "HSE06 band edges of a bulk crystal in our DFT code, 2 runs (3 to 12 atoms): 8 to 36 s each on 16 vCPUs (AMD EPYC)."]}